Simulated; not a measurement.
{"formula": "Cs6TaP4", "space_group": "P6_3mc", "property": "orbital make-up of the electronic states", "method": {"name": "r²SCAN+rVV10, with Löwdin's projections of the states", "program": "our DFT code", "known_error": "In our tests on 61 crystals, our DFT code and VASP agreed within 0.05 eV on a centre and 1 point on a share nine times in ten, but another choice of orbitals often changes a share by 10 to 60% of itself, and typically moves a centre by 0.1 eV, or by 0.3 for an early metal's d and 0.7 for a metal's p."}, "notes": ["Our DFT code projects the states on free atoms' orbitals, made orthogonal by Löwdin's method, and our own script averages over energy, so counts and shares are approximate.", "A shell's centre is the mean energy of the middle 80% of its filled states, over all its element's atoms, and its marks are the means around their 10% and 90% points. Its count includes its share of the bonds, so a formally empty shell has one too.", "Energies are from the Fermi level, and states are counted down to −17 eV. A shell may have gaps between its marks, so its centre is a mean and needn't be a level. Weight in a distant band can pull a mark far out, and the centre too.", "Densities of states are of both spins, and are converged to about 5%, except beside narrow peaks and in dips. Those at the Fermi level are averaged over about 0.1 eV, so beside a steep edge they take in its tail.", "The empty d shell of Cs isn't projected on, though those of Ca, Sr and Ba are. So the other atoms' figures take in part of that weight, and can read up to about a fifth higher than they would beside one of those three.", "The rest of the states lies in shells that aren't named, such as most elements' outer s, or in no orbital, as between the atoms. Most metals' empty p shells aren't projected on, so their neighbours' counts and shares take in part of that weight.", "These states are calculated without spin–orbit coupling, which would split Cs 5p and Ta 5d."], "caution": "The crystal's structure or ground state is in some doubt; see the notes after the results.", "values": {"filled_shells": {"Cs 5p": {"electrons_per_atom": 5.9, "centre_eV": -9.43, "lower_mark_eV": -10.1, "upper_mark_eV": -8.7}, "Ta 5d": {"electrons_per_atom": 3.8, "centre_eV": null, "lower_mark_eV": null, "upper_mark_eV": -1.4}, "P 3p": {"electrons_per_atom": 4.3, "centre_eV": -1.14, "lower_mark_eV": -2.1, "upper_mark_eV": -0.2}}, "states_at_the_fermi_level_per_eV_per_atom": 0.67, "mean_states_per_eV_per_atom_in_ranges_from_the_fermi_level": {"−1.5 to 0 eV": 0.85, "−0.3 to 0 eV": 0.96, "0 to 0.3 eV": 0.28, "0 to 1.5 eV": 0.16}, "shares_at_the_fermi_level_percent": {"P 3p": 89, "the rest": 10}, "states_at_the_fermi_level_per_eV_per_atom_of_its_element": {"Ta 5d": 0.027, "P 3p": 1.64}}, "structure": {"cell": {"a": 10.761, "c": 8.724}, "sites": [["Cs", "6c", 0.1441, 0.8559, 0], ["Cs", "6c", 0.4631, 0.5369, 0.3098], ["Ta", "2b", "1/3", "2/3", 0.7098], ["P", "2b", "1/3", "2/3", 0.9822], ["P", "6c", 0.211, 0.789, 0.6237]], "relaxed_in": "r²SCAN+rVV10", "starting_structure": "a guess, made by putting other elements into another crystal's structure, and relaxing or resizing it with learned potentials"}, "ground_state": {"method": "r²SCAN+rVV10", "program": "our DFT code", "energy_above_hull_meV_per_atom": 24, "magnetic_order": "ferromagnetic", "kind_of_order_is_decided_in_this_method": false}, "notes_on_the_results": {"notes": ["Part of Ta 5d lies far down, among the s bands, which pull its lower mark down to −6.3 eV, and can pull its centre too, which comes out at −1.85 eV, so neither is given as a value.", "Within 1.5 eV of the Fermi level the density of states, per eV and atom and averaged over about 0.1 eV, is highest (2.02) at the lower end of that range. Unaveraged, it is under 0.002, as in a gap or a very light band, from about +0.43 to +1.13 eV.", "The remaining notes are on the crystal's structure and ground state.", "The magnetic order is undecided, since a rougher run with opposed spins, which are slight within the atomic spheres, ended near or below parallel spins and wasn't followed up. DFT often gives a metal weak moments that the real one lacks, so this one's may not be real.", "The ground state's Fermi level lies about 0.4 eV below a gap of about 0.8 eV, with 2 holes between them for every 22 atoms."]}, "run_times": {"this_property": ["Our DFT code, r²SCAN+rVV10 single point with density of states (22 atoms, 4×4×4 k-mesh, 392-point k-mesh for the density of states, spin-polarised): 7.6 min on 16 vCPUs (Intel Xeon)."]}}